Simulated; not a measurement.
{"property": "local vibrational modes of a defect", "host": "wurtzite GaN", "formula": "GaN", "defect": "B on a site of Ga paired with an interstitial Ga", "symbol": "B_Ga–Ga_i", "charge": "0", "space_group_of_the_host": "P6_3mc", "series": ["Local modes of B on a site of Ga paired with another defect, in wurtzite GaN", "Local modes of B_Ga–Ga_i in wurtzite GaN, by charge", "Local modes of B_Ga–Ga_i(0) across hosts"], "method": "Every value is calculated by DFT, and not measured, in the plane-wave PAW program VASP 6.6.1, and is in the meta-GGA r²SCAN unless it's under another method's name. The cell has 72 sites, on the lattice of r²SCAN in our DFT code, with one mean-value k-point, a cutoff of 500 eV and the PAW files B_GW, Ga_d_GW and N_GW_new. Each run began with a rough one in PBEsol. The form and spin that it starts from were the lowest at this charge in HSE06, in a search of many sites, shapes and spins in our DFT code, on an earlier build, in which this charge is stable for some Fermi levels. That leaves out states whose carrier spreads into the host's bands. Such a search misses a lower form in about 4% of cases. r²SCAN relaxed that start, and moved the light atom (B#1) by ±0.02 Å along three axes. The other force constants began as the perfect supercell's in r²SCAN, with guessed springs for new bonds. Those that a local mode needs were then calculated, by further moves along it, until at least 95% of it lay along calculated moves. That analysis is by our own code. To compare methods, the screened hybrid HSE06 and the GGAs PBEsol and RPBE were each set to relax the defect in that cell, and to move it there along the highest of those modes, up to three (only the highest of a degenerate set), allowing for a small change in their shape. All keep that one lattice. Each method's own would change its values. There is no dispersion term, spin–orbit coupling, temperature or zero-point expansion of the lattice.", "lab_check": "For modes of heavier atoms, r²SCAN passed a check against 45 measured lines in semiconductors, with none in an oxide. It found no mode for one. Its harmonic values of the rest were 2.0% off on average and 9% at worst, and its changes between defects in one host were 8% off, with the right sign in 269 of the 270 that were over 3%. HSE06 was about 2% off, and PBEsol and RPBE 3 to 4% too low. Over both H and heavier atoms, 45 isotope shifts were 4.6% off. Most of the measured lines were read in abstracts, reviews and tables, and no mode in a gap of the host's bands was among them.", "known_error": "In 95 defects in oxides, nitrides and other crystals with wide gaps, a cell of about twice this size changed local modes by 0.5% on average and 2.6% at most, but for one that relaxed otherwise. A 2×2×2 k-mesh changed those of about 120 defects by 0.2% on average and 3% at most. Harder PAW files at 950 eV changed 115 defects' modes by 0.5% on average and 7% at most. Moving every atom changed three defects' by at most 0.2%. A mode near a band's edge can count as local in one cell and not in another, and one can be missed if it's weakly localised, above all in a gap, or if it lies mostly on a displaced neighbour. Under 1,000 cm⁻¹ HSE06's values, which come from its forces, are now and then rough. ", "definitions": "A local mode here lies outside the perfect crystal's phonon bands (over 1% above their top, or in a gap and 2.5% clear of them), and has at least 30% of its kinetic energy on the light atoms and their neighbours. The defect's other atoms may have modes of their own, which are given apart, and only where they were calculated and lie over 2% above the bands. The point group is that of the atoms within about 3 Å of the defect, to 0.05 Å. Modes that it makes degenerate are given as one, at their mean, since the cell's shape and its k-points can split them, and can lower the point group too. Wavenumbers are harmonic unless they're called anharmonic, and are for each element's commonest isotope. Whether a mode shows in infrared absorption or Raman scattering isn't calculated. A light atom's force constants and own wavenumbers are with every other atom held, along its three principal axes, and aren't lines of a spectrum. Its quartiles are those of the wavenumbers among which its kinetic energy along that axis is shared once all atoms move. Inside the host's bands these are rough, since they rest mostly on the perfect crystal's force constants, and are no sharp lines. A small v is a vacancy.", "notes": ["In the search this charge was stable over less than 0.15 eV of Fermi levels in HSE06 and not stable in r²SCAN, so it may not occur in equilibrium.", "The defect's name may not fit its relaxed structure. The values are those of the structure that is given."], "structure_in_r²SCAN": {"shape": "One B lies 0.38 Å from a 4-fold site of N, with 1 N at 1.32 Å and 2 Ga at 1.99 to 2.01 Å. Of the host's other atoms, these have drawn apart: Ga–N from 1.95 to 2.98 Å and Ga–N from 1.95 to 2.74 Å.", "point_group": "Cs", "atoms_Å": {"B#1": "0.000 0.000 0.000", "N#2": "-0.809 0.486 0.918", "Ga#3": "-0.211 0.135 -1.976", "Ga#4": "1.563 -0.893 0.885", "N#5": "-1.938 -0.826 2.937", "N#6": "-0.235 2.117 2.936", "Ga#7": "-2.151 -0.834 1.023"}, "largest_force_left_eV/Å": 0.007}, "electrons_in_r²SCAN": {"net_spin_μB": 1, "moments_in_the_atoms'_spheres_μB": {"B#1": 0.1, "N#2": 0.25, "Ga#3": 0.11, "Ga#4": 0.15}, "least_gap_within_one_spin_at_the_k_point_eV": 1.46, "energies_of_other_net_spins_above_it_unrelaxed_eV": {"3 μB": 3.22}}, "top_of_the_host's_phonon_bands_in_r²SCAN": "742 cm⁻¹, from the force constants of a perfect cell of 156 sites. Those lack the long-range field of the longest longitudinal optical waves, which may lie higher, or in a gap. Without that field a gap among the optical bands can also close, and a mode in it then isn't listed.", "local_modes": [{"r²SCAN_wavenumber_cm⁻¹": 1563, "degeneracy": 1, "lies": "111% above the host's phonon bands", "motion": "It mainly stretches N#2–B#1.", "shares_of_its_kinetic_energy": {"B#1": 0.58, "N#2": 0.42}, "moves_for_a_longest_of_1": {"B#1": "0.60 -0.36 -0.71", "N#2": "-0.47 0.28 0.52"}, "changes_of_bonds_with_those_moves": {"B#1–N#2": 1.75, "B#1–Ga#3": -0.63, "B#1–Ga#4": -0.32}, "direction_of_B#1's_move": "45° from the c axis", "isotopes_in_r²SCAN": [{"change": "¹⁰B in place of ¹¹B at B#1", "wavenumber_cm⁻¹": 1608, "shift_cm⁻¹": 44.6}, {"change": "¹⁵N in place of ¹⁴N at N#2", "wavenumber_cm⁻¹": 1541, "shift_cm⁻¹": -21.8}], "by_method_cm⁻¹": {"r²SCAN": 1563, "HSE06": 1593, "PBEsol": 1524, "RPBE": 1531}, "methods'_range_as_%_of_their_mean": 4.4}, {"r²SCAN_wavenumber_cm⁻¹": 794, "degeneracy": 1, "lies": "7% above the host's phonon bands", "motion": "It's mostly a motion of other atoms, with under a tenth of its kinetic energy on B#1.", "shares_of_its_kinetic_energy": {"N#2": 0.7, "N#5": 0.09, "N#6": 0.09, "Ga#7": 0.02}, "moves_for_a_longest_of_1": {"N#2": "0.50 0.86 0.00", "N#5": "-0.07 -0.17 0.30", "N#6": "-0.11 -0.14 -0.30", "Ga#7": "-0.05 -0.06 -0.01"}, "isotopes_in_r²SCAN": [{"change": "¹⁵N in place of ¹⁴N at N#2", "wavenumber_cm⁻¹": 776, "shift_cm⁻¹": -17.9}], "by_method_cm⁻¹": {"r²SCAN": 794, "HSE06": 787, "PBEsol": 762, "RPBE": 766}, "methods'_range_as_%_of_their_mean": 4.1}, {"r²SCAN_wavenumber_cm⁻¹": 430, "degeneracy": 1, "lies": "in the gap between the host's phonon bands, from 342 to 538 cm⁻¹", "shares_of_its_kinetic_energy": {"N#2": 0.41, "B#1": 0.27, "Ga#3": 0.08, "Ga#4": 0.06, "Ga#7": 0.06}, "moves_for_a_longest_of_1": {"B#1": "-0.67 0.31 0.55", "N#2": "-0.75 0.43 0.50", "Ga#3": "0.02 0.00 -0.20", "Ga#4": "0.15 -0.08 0.06", "N#5": "-0.02 -0.05 0.09", "N#6": "0.04 0.04 0.08", "Ga#7": "0.15 0.09 -0.03"}, "changes_of_bonds_with_those_moves": {"B#1–Ga#3": 0.65, "B#1–Ga#4": 0.59}, "direction_of_B#1's_move": "53° from the c axis", "isotopes_in_r²SCAN": [{"change": "¹⁰B in place of ¹¹B at B#1", "wavenumber_cm⁻¹": 435, "shift_cm⁻¹": 5.4}, {"change": "¹⁵N in place of ¹⁴N at N#2", "wavenumber_cm⁻¹": 424, "shift_cm⁻¹": -6.0}], "by_method_cm⁻¹": {"r²SCAN": 430, "HSE06": 427, "PBEsol": 413, "RPBE": 416}, "methods'_range_as_%_of_their_mean": 3.9}, {"r²SCAN_wavenumber_cm⁻¹": 366, "degeneracy": 1, "lies": "in the gap between the host's phonon bands, from 342 to 538 cm⁻¹", "shares_of_its_kinetic_energy": {"B#1": 0.69, "Ga#4": 0.07, "Ga#3": 0.05}, "moves_for_a_longest_of_1": {"B#1": "0.49 0.87 0.01", "N#2": "-0.04 -0.03 0.03", "Ga#3": "-0.05 -0.09 -0.01", "Ga#4": "-0.06 -0.12 0.00"}, "direction_of_B#1's_move": "89° from the c axis", "isotopes_in_r²SCAN": [{"change": "¹⁰B in place of ¹¹B at B#1", "wavenumber_cm⁻¹": 379, "shift_cm⁻¹": 13.0}]}], "light_atoms_in_r²SCAN": [{"atom": "B#1", "neighbours_Å": {"N#2": 1.317, "Ga#3": 1.992, "Ga#4": 2.006}, "principal_axes": [{"axis": "-0.59 0.35 0.72", "force_constant_eV/Å²": 60.1, "own_wavenumber_cm⁻¹": 1218, "quartiles_cm⁻¹": [430, 1560, 1560]}, {"axis": "0.62 -0.36 0.69", "force_constant_eV/Å²": 17.6, "own_wavenumber_cm⁻¹": 659, "quartiles_cm⁻¹": [680, 700, 700]}, {"axis": "-0.51 -0.86 0.01", "force_constant_eV/Å²": 5.34, "own_wavenumber_cm⁻¹": 363, "quartiles_cm⁻¹": [350, 370, 370]}]}], "bonds_by_method_Å": {"B#1–N#2": {"r²SCAN": 1.317, "HSE06": 1.314, "PBEsol": 1.327, "RPBE": 1.327}}, "host_crystal": {"primitive_cell_Å": ["3.1839 0.0000 0.0000", "-1.5920 2.7574 0.0000", "0.0000 0.0000 5.1846"], "supercell_matrices": {"72 sites": [[-2, 1, 1], [2, -1, 1], [3, 3, 1]]}}, "run_times": ["r²SCAN relaxation, force constants and local modes, in VASP, in the small cell (73 atoms): 5,379 s on 16 vCPUs (Intel Xeon).", "HSE06 relaxation and displacements, in VASP, in the small cell (73 atoms): 4,443 s on 32 vCPUs (AMD EPYC).", "PBEsol relaxation and displacements, in VASP, in the small cell (73 atoms): 1,349 s on 16 vCPUs (Intel Xeon).", "RPBE relaxation and displacements, in VASP, in the small cell (73 atoms): 1,401 s on 16 vCPUs (AMD EPYC).", "r²SCAN single point at another spin, in VASP, in the small cell (73 atoms): 276 s on 16 vCPUs (AMD EPYC)."]}